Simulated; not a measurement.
{"formula": "Y3(BO3)S3", "space_group": "P-1", "property": "band gap", "method": {"name": "HSE06, without phonons or spin–orbit coupling, but for the values that name the coupling", "program": "dft", "known_error": "In our tests on 150 semiconductors to which it gave 1 to 4 eV, HSE06 missed the measured gap by 0.3 eV on average, and was up to about 1 eV too narrow in ionic ones."}, "notes": ["Coordinates of k are in the reciprocal axes of the conventional cell."], "values": {"band_gap_eV": 2.47, "gap_type": "indirect, but nearly direct", "valence_top_at": "Γ", "conduction_bottom_at": "zone-boundary point k = (0, 0, 0.5)", "least_direct_gap_eV": 2.49, "least_direct_gap_at": "Γ", "band_gap_with_spin_orbit_eV": 2.46}, "structure": {"cell": {"a": 3.924, "b": 7.533, "c": 11.094, "alpha": 91.28, "beta": 91.25, "gamma": 90.41}, "sites": [["Y", "2i", 0.2307, 0.1287, 0.1784], ["Y", "2i", 0.2269, 0.7364, 0.5064], ["Y", "2i", 0.2633, 0.64, 0.1483], ["B", "2i", 0.3912, 0.0616, 0.6466], ["O", "2i", 0.2655, 0.1333, 0.5424], ["O", "2i", 0.277, 0.9006, 0.6865], ["O", "2i", 0.3182, 0.8625, 0.3021], ["S", "2i", 0.2376, 0.1257, 0.9178], ["S", "2i", 0.2511, 0.4425, 0.3601], ["S", "2i", 0.2528, 0.6164, 0.8954]], "relaxed_in": "r²SCAN", "starting_structure": "a guess, made by putting other elements into another crystal's structure, and relaxing or resizing it with learned potentials"}, "ground_state": {"method": "r²SCAN", "program": "dft", "energy_above_hull_meV_per_atom": 15, "band_gap_eV": 1.95, "magnetic_order": "none"}, "notes_on_the_results": {"notes": ["At their nearest, the two edges' k-points lie 0.28 Å⁻¹ apart.", "The gap with spin–orbit coupling is HSE06's, less the 0.01 eV that the coupling takes from the gap in r²SCAN on this structure."]}, "run_times": {"this_property": ["HSE06 single point with band energies (20 atoms, 30 k-points, bands at 4 k-points): 28 s on 16 vCPUs (AMD EPYC).", "r²SCAN+SOC single point with band energies (20 atoms, 30 k-points, with a search for the band edges over many further k-points): 20 s on 16 vCPUs (AMD EPYC).", "Together these used 13 vCPU-minutes.", "Of these, the runs added for a study of the band edges with spin–orbit coupling (methods run: r²SCAN+SOC) used 5.3 vCPU-minutes.", "A calculation may also rest on runs that weren't added for it."]}}